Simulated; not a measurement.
{"property": "nucleation of a metal on a surface: a small cluster, flat against heaped", "metal": "Re", "atoms": 5, "substrate": "Pt(111)", "series": ["Re clusters on Pt(111), by the number of atoms", "Clusters of 5 atoms on Pt(111), by the metal", "Clusters of 5 Re atoms, by the substrate"], "slab": "The slab was cut from the bulk crystal, and its lowest 32 atoms are held. Its cell has 64 atoms.", "method": "Plane-wave PAW DFT, with a dipole correction, a 3×3 k-mesh and 0.15 eV of Gaussian smearing, from which the energies are extrapolated to none. r²SCAN+rVV10 (cutoff 570 eV) chose the structures. RPBE (420 eV) and PBEsol (420 eV) relaxed those again wherever they give a value, with no wider search. Each of these has its own lattice constant. In the DFT code each final energy had a search for lower electronic states with collinear spins, which doesn't try every magnetic order. There is no spin–orbit, zero-point or thermal term, and no vibrations were calculated. The free atom is in each method's lowest state, which needn't be the real atom's.", "search": "The learned potentials PET-MAD-S v1.6.0 and PET-OMat-S v1.0.0 (with D3) relaxed 240 random, grown and altered starts, and any that split or came within 4.3 Å of its periodic image was dropped. r²SCAN+rVV10 at 450 eV on a 2×2 k-mesh shifted off Γ began to relax 19 of their low structures, and went on with 5, of which 2 had the full settings. A potential also chose some of the relaxations' steps, but every structure here ends on DFT's own forces (at most 0.06 eV/Å, or 0.08 in the other relaxed methods).", "definitions": "A cluster is heaped if an atom sits on top of others, or stands over 1.2 Å above one and clearly further from the slab, so an upright one counts. Any other is called flat, and can be tilted, puckered or even three-dimensional. Either may be a saddle. One under which a bond of the slab has parted counts apart, as reacted. Reactions, alloying and defects weren't searched for. But for their difference, the energies are of the lower of flat and heaped, and a positive binding is a gain.", "known_errors": "This method missed our own marks against measurements. In r²SCAN+rVV10, dimers' binding on metals had a median error of 47% (0.09 eV; always guessing the measured median gives 34%), too strong in 6 of 14, with the right sign in 10 of 11 changes over 0.1 eV. Lone atoms' binding, nearly all on metals, had a median error of 26% (0.53 eV; always guessing the measured median gives 15%), too strong in 21 of 26, with the right sign in 48 of 62 changes over 0.1 eV. Whether the flat cluster of six is the lower gave the observed wetting in 50 of 59 pairs, and wrongly said 'wets' in 9 and 'does not wet' in 0, while guessing that metals alone are wetted gets 50. No nitride, silica or passivated face was among these. A search of twice the effort from another seed, on 25 random pairs of this sort, ended over 0.1 eV lower for 8 of 129 structures and as much higher for 1 (by at most 1.2 eV, or 11% of that one's binding against free atoms). It found 6 forms that the first hadn't, and missed 3. With a denser mesh (and a metal one layer thicker) or a wider sheet, the binding per atom of 12 clusters of four against free atoms moved by at most 0.09 eV (2%). Heaped less flat moved by at most 0.11 eV (10% of its mean size), but for one case whose new search missed the lowest heap, by 2.0 eV.", "doubts": ["Some of these results are doubtful; see the notes after them."], "energies_eV": {"heaped less flat, for the whole cluster (positive if flat is lower)": {"r²SCAN+rVV10": -0.36, "RPBE": -0.59, "PBEsol": -0.43}, "binding per atom, against lone adatoms": {"r²SCAN+rVV10": 1.18, "RPBE": 1.1, "PBEsol": 1.37}, "binding of the last atom, against a lone adatom": {"r²SCAN+rVV10": 1.66, "RPBE": 1.73, "PBEsol": 1.95}, "energy per atom over the bulk metal": {"r²SCAN+rVV10": 1.57, "RPBE": 1.42, "PBEsol": 1.63}, "binding per atom, against free atoms": {"r²SCAN+rVV10": 6.39, "RPBE": 5.62, "PBEsol": 7.16}, "binding against two clusters, of 3 and 2 atoms": {"r²SCAN+rVV10": 2.36, "RPBE": 2.43, "PBEsol": 2.7}}, "agreement_on_the_sign": {"heaped less flat, for the whole cluster (positive if flat is lower)": "all 3 methods agree", "binding per atom, against lone adatoms": "all 3 methods agree"}, "structures_in_r²SCAN+rVV10": {"surface_cell_ang": [[11.1, 0.0], [5.55, 9.62]], "flat": {"shape": "planar", "raised_atoms": 0, "distances_between_neighbours_ang": [2.44, 2.45, 2.47, 2.5, 2.51, 2.53, 2.53], "each_atom's_nearest_in_the_slab_ang": ["Pt 2.59, Pt 2.59, Pt 2.59", "Pt 2.56, Pt 2.59, Pt 2.67", "Pt 2.53, Pt 2.57, Pt 2.68", "Pt 2.53, Pt 2.57, Pt 2.68", "Pt 2.56, Pt 2.59, Pt 2.66"], "heights_over_the_clean_slab's_highest_atom_but_H_ang": [1.93, 2.03, 2.07, 2.07, 2.03], "largest_move_of_a_slab_atom_but_H_ang": 0.24, "bader_charge_e": 1.92, "atoms'_Hirshfeld_moments_muB": [-0.2, 0.3, 1.2, 1.2, 0.3], "moment_of_the_cell_muB": 2.4, "work_function_eV": 4.84, "binding_within_the_cluster_lifted_off_and_frozen_eV": 14.03, "binding_of_that_frozen_cluster_to_the_slab_eV": 17.55, "distance_to_its_periodic_image_ang": 6.1, "atoms_from_its_middle_ang": ["Re 0.00 -0.93 -0.10", "Re -1.24 1.28 0.01", "Re -2.50 -0.81 0.04", "Re 2.50 -0.82 0.04", "Re 1.24 1.28 0.01"], "nearest_slab_atoms_ang": ["Pt -2.89 0.64 -1.98", "Pt 2.89 0.65 -1.98", "Pt -1.40 3.07 -1.81", "Pt 1.40 3.07 -1.81", "Pt -1.43 -1.98 -1.98", "Pt 1.42 -1.98 -1.98", "Pt 0.00 0.63 -2.17", "Pt 4.18 -1.81 -1.79", "Pt -4.19 -1.81 -1.79"]}, "heaped": {"shape": "three-dimensional", "raised_atoms": 1, "distances_between_neighbours_ang": [2.42, 2.42, 2.45, 2.45, 2.45, 2.46, 2.47, 2.47], "each_atom's_nearest_in_the_slab_ang": ["Pt 2.56, Pt 2.67, Pt 2.68", "Pt 2.56, Pt 2.67, Pt 2.67", "Pt 4.24", "Pt 2.57, Pt 2.67, Pt 2.68", "Pt 2.57, Pt 2.67, Pt 2.69"], "heights_over_the_clean_slab's_highest_atom_but_H_ang": [2.04, 2.04, 3.8, 2.07, 2.07], "largest_move_of_a_slab_atom_but_H_ang": 0.25, "bader_charge_e": 1.79, "atoms'_Hirshfeld_moments_muB": [-0.6, 0.6, 0.0, -0.7, 0.7], "moment_of_the_cell_muB": 0.0, "work_function_eV": 4.46, "binding_within_the_cluster_lifted_off_and_frozen_eV": 16.29, "binding_of_that_frozen_cluster_to_the_slab_eV": 15.65, "distance_to_its_periodic_image_ang": 7.8, "atoms_from_its_middle_ang": ["Re 0.46 -1.66 -0.36", "Re 1.67 0.43 -0.36", "Re 0.01 0.00 1.39", "Re -0.47 1.67 -0.33", "Re -1.68 -0.43 -0.33"], "nearest_slab_atoms_ang": ["Pt 0.71 1.29 -2.58", "Pt -0.76 -1.27 -2.58", "Pt 2.17 -1.26 -2.37", "Pt -2.19 1.26 -2.34", "Pt 3.48 1.20 -2.18", "Pt 0.69 -3.62 -2.18", "Pt -0.71 3.61 -2.17", "Pt -3.49 -1.20 -2.17"]}}, "lone_adatom": {"binding_against_the_free_atom_eV": {"r²SCAN+rVV10": 5.21, "RPBE": 4.52, "PBEsol": 5.79}, "in_r²SCAN+rVV10": {"each_atom's_nearest_in_the_slab_ang": ["Pt 2.32, Pt 2.32, Pt 2.32"], "heights_over_the_clean_slab's_highest_atom_but_H_ang": [1.5], "largest_move_of_a_slab_atom_but_H_ang": 0.32, "bader_charge_e": 0.74, "atoms'_Hirshfeld_moments_muB": [1.1], "moment_of_the_cell_muB": -1.6, "work_function_eV": 5.28}}, "free_atom's_unpaired_electrons": {"r²SCAN+rVV10": 5.0, "RPBE": 5.0, "PBEsol": 5.0}, "bulk_metal_cohesive_energy_eV": {"r²SCAN+rVV10": 7.96, "RPBE": 7.04, "PBEsol": 8.79}, "clean_slab_in_r²SCAN+rVV10": {"work_function_eV": 5.83}, "other_runs": "Those of the lone adatom, the clean slab and the other references are in this pair's record of two atoms, and each smaller cluster's in its own.", "notes_on_the_results": {"doubts": ["The program questioned the state or energy of the heaped cluster of 4 in r²SCAN+rVV10 (unconfirmed_state), the heaped cluster in r²SCAN+rVV10 (unconfirmed_state) and the clean slab in r²SCAN+rVV10 (unconfirmed_nonmagnetic_state)."]}, "run_times": ["search for a cluster's structures on the learned potential PET-MAD-S v1.6.0 (69 atoms): 681 s on 8 vCPUs (AMD EPYC).", "search for a cluster's structures on the learned potential PET-OMat-S v1.0.0 (69 atoms): 355 s on 8 vCPUs (Intel Xeon).", "r²SCAN+rVV10 points of a first look at a cluster (first steps chosen on PET-MAD-S v1.6.0, corrected to them), in the DFT code, 11 runs (69 atoms): 23 to 38 s each on one H100.", "r²SCAN+rVV10 points of a first look at a cluster (first steps chosen on PET-OMat-S v1.0.0, corrected to them), in the DFT code, 8 runs (69 atoms): 24 to 43 s each on one H100.", "r²SCAN+rVV10 points that relax a cluster (first steps chosen on PET-MAD-S v1.6.0, corrected to them), in the DFT code, 2 runs (69 atoms): 28 to 30 s each on one H100.", "r²SCAN+rVV10 points that relax a cluster (first steps chosen on PET-OMat-S v1.0.0, corrected to them), in the DFT code, 2 runs (69 atoms): 20 to 22 s each on one H100.", "r²SCAN+rVV10 points that relax a cluster, with the search for lower states (first steps chosen on PET-MAD-S v1.6.0, corrected to them), in the DFT code (69 atoms): 91 s on one H100.", "r²SCAN+rVV10 points that relax a cluster, with the search for lower states (first steps chosen on PET-OMat-S v1.0.0, corrected to them), in the DFT code (69 atoms): 107 s on one H100.", "RPBE points that relax a cluster, with the search for lower states (first steps chosen on PET-MAD-S v1.6.0, corrected to them), in the DFT code (69 atoms): 62 s on one H100.", "PBEsol points that relax a cluster, with the search for lower states (first steps chosen on PET-MAD-S v1.6.0, corrected to them), in the DFT code (69 atoms): 49 s on one H100.", "r²SCAN+rVV10 single points of a cluster lifted off its slab, with the search for lower states, in the DFT code, 2 runs (5 atoms): 20 to 26 s each on one H100.", "RPBE points that relax a cluster, with the search for lower states (first steps chosen on PET-OMat-S v1.0.0, corrected to them), in the DFT code (69 atoms): 49 s on one H100.", "PBEsol points that relax a cluster, with the search for lower states (first steps chosen on PET-OMat-S v1.0.0, corrected to them), in the DFT code (69 atoms): 34 s on one H100."]}